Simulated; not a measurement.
{"formula": "La3Ir2Cu2Ge4", "space_group": "Immm", "property": "orbital make-up of the electronic states", "method": {"name": "r²SCAN, with Löwdin's projections of the states", "program": "our DFT code", "known_error": "In our tests on 61 crystals, our DFT code and VASP agreed within 0.05 eV on a centre and 1 point on a share nine times in ten, but another choice of orbitals often changes a share by 10 to 60% of itself, and typically moves a centre by 0.1 eV, or by 0.3 for an early metal's d and 0.7 for a metal's p."}, "notes": ["Our DFT code projects the states on free atoms' orbitals, made orthogonal by Löwdin's method, and our own script averages over energy, so counts and shares are approximate.", "A shell's centre is the mean energy of the middle 80% of its filled states, over all its element's atoms, and its marks are the means around their 10% and 90% points. Its count includes its share of the bonds, so a formally empty shell has one too.", "Energies are from the Fermi level, and states are counted down to −12 eV, or −17 for La 5d, Ge 4s and Ge 4p. A shell may have gaps between its marks, so its centre is a mean and needn't be a level. Weight in a distant band can pull a mark far out, and the centre too.", "Densities of states are of both spins, and are converged to about 5%, except beside narrow peaks and in dips. Those at the Fermi level are averaged over about 0.1 eV, so beside a steep edge they take in its tail.", "The rest of the states lies in shells that aren't named, such as most elements' outer s, or in no orbital, as between the atoms. Most metals' empty p shells aren't projected on, so their neighbours' counts and shares take in part of that weight.", "The d shell of La is wide enough to take in part of the neighbours' states, so its weight in the filled states and at the Fermi level can be too high.", "The f shell of La is empty in the free atom, so its count is mixed in from other states, and its weight in the filled states and at the Fermi level depends much on the projection.", "These states are calculated without spin–orbit coupling, which would split Ir 5d."], "values": {"filled_shells": {"La 5d": {"electrons_per_atom": 2.2, "centre_eV": -2.47, "lower_mark_eV": -7.7, "upper_mark_eV": -0.3}, "La 4f": {"electrons_per_atom": 0.2, "centre_eV": -1.95, "lower_mark_eV": -5.1, "upper_mark_eV": -0.3}, "Ir 5d": {"electrons_per_atom": 8.0, "centre_eV": -3.17, "lower_mark_eV": -5.4, "upper_mark_eV": -1.4}, "Cu 3d": {"electrons_per_atom": 9.7, "centre_eV": -3.39, "lower_mark_eV": -4.0, "upper_mark_eV": -2.6}, "Ge 4s": {"electrons_per_atom": 1.4, "centre_eV": -9.02, "lower_mark_eV": -10.3, "upper_mark_eV": -4.4}, "Ge 4p": {"electrons_per_atom": 3.0, "centre_eV": -3.08, "lower_mark_eV": -5.9, "upper_mark_eV": -0.8}}, "states_at_the_fermi_level_per_eV_per_atom": 0.55, "mean_states_per_eV_per_atom_in_ranges_from_the_fermi_level": {"−1.5 to 0 eV": 0.55, "−0.3 to 0 eV": 0.49, "0 to 0.3 eV": 0.48, "0 to 1.5 eV": 0.49}, "shares_at_the_fermi_level_percent": {"La 5d": 50, "Ge 4p": 19, "Ir 5d": 11, "La 4f": 4, "Cu 3d": 4, "Ge 4s": 2, "the rest": 10}, "states_at_the_fermi_level_per_eV_per_atom_of_its_element": {"La 5d": 1.01, "La 4f": 0.087, "Ir 5d": 0.32, "Cu 3d": 0.11, "Ge 4s": 0.031, "Ge 4p": 0.29}}, "structure": {"cell": {"a": 4.25, "b": 4.224, "c": 24.878}, "sites": [["La", "2a", 0, 0, 0], ["La", "4j", 0.5, 0, 0.3511], ["Ir", "4i", 0, 0, 0.2493], ["Cu", "4j", 0.5, 0, 0.0967], ["Ge", "4i", 0, 0, 0.4486], ["Ge", "4j", 0.5, 0, 0.1958]], "relaxed_in": "r²SCAN", "starting_structure": "a guess, made by putting other elements into another crystal's structure, and relaxing or resizing it with learned potentials"}, "ground_state": {"method": "r²SCAN", "program": "our DFT code", "energy_above_hull_meV_per_atom": 0, "magnetic_order": "none"}, "notes_on_the_results": {"notes": ["Within 1.5 eV of the Fermi level the density of states, per eV and atom and averaged over about 0.1 eV, is highest (0.83) at −1.20 eV. Within 1.5 eV of the Fermi level it is lowest (0.35) at +0.35 eV."]}, "run_times": {"this_property": ["Our DFT code, r²SCAN single point with density of states (11 atoms, 9×9×9 k-mesh, 16×16×16 k-mesh for the density of states): 82 s on 16 vCPUs (AMD EPYC)."]}}